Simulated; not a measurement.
{"formula": "Cs3Rh2O6", "space_group": "R-3", "property": "Bader charges", "method": {"name": "r²SCAN, with Bader's analysis of the density", "program": "our DFT code", "known_error": "In our tests on over 100 crystals, our DFT code's and VASP's mean charges of an element differed by 0.01 e in the median, and by about 0.3 e at most, in perchlorates, where our DFT code's match a calculation with all the electrons."}, "notes": ["A Bader charge is not an oxidation state: in a salt it's usually smaller, and in an alloy it also counts how the atoms share the space.", "Our own script averages the atoms' charges, and gives any maximum of the density on a bond between two like atoms of a non-metal or metalloid to those atoms.", "Electrons between the atoms, as in an electride, count as an atom's unless the density has a maximum there.", "The remaining notes are on the crystal's structure and ground state.", "Without a U, r²SCAN can turn an insulating oxide or halide with moments into a metal.", "r²SCAN can give a metal moments that are too large, or that the real one lacks, and can choose the wrong order."], "caution": "The crystal's structure or ground state is in some doubt; see the notes after the results.", "structure": {"cell": {"a": 11.882, "c": 10.546}, "sites": [["Cs", "18f", 0.0288, 0.4026, 0.3249], ["Rh", "3a", 0, 0, 0], ["Rh", "3b", 0, 0, 0.5], ["Rh", "6c", 0, 0, 0.2499], ["O", "18f", 0.021, 0.1356, 0.3765], ["O", "18f", 0.0317, 0.1381, 0.8743]], "relaxed_in": "r²SCAN", "starting_structure": "a guess, made by putting other elements into another crystal's structure, and relaxing or resizing it with learned potentials"}, "values": {"mean_charges_e": {"Cs": 0.87, "Rh": 1.63, "O": -0.98}, "mean_basin_volumes_Å3": {"Cs": 34.3, "Rh": 11.1, "O": 14.9}}, "ground_state": {"method": "r²SCAN", "program": "our DFT code", "energy_above_hull_meV_per_atom": 0, "magnetic_order": "ferromagnetic", "kind_of_order_is_decided_in_this_method": false}, "notes_on_the_results": {"notes": ["The remaining notes are on the crystal's structure and ground state.", "The magnetic order is undecided, since an order that lay near or below parallel spins in rougher runs has no final run on this structure.", "A distortion to a lower symmetry shifts atoms by up to 0.03 Å, which is averaged out in the structure that is given.", "The ground state leaves out spin–orbit coupling, which is strong on Rh, and can change or remove the moments, and with them the order and any gap."]}, "run_times": {"this_property": ["Our DFT code, r²SCAN single point with Bader charges (22 atoms, 250 k-points, spin-polarised): 2.9 min on 16 vCPUs (Intel Xeon)."]}}